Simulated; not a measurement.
{"series": "Pairs of an interstitial H with a defect on a site of O in monoclinic ZrO2, at the charge +2", "what_changes": "the partner", "about": "These values are gathered from the members' own records, and the series may have further members that aren't given here. A pair of members is compared in the methods that have both. The methods disagree on it if two put it in opposite orders, each by more than any stated margin, and it's otherwise too close to tell if one is within that margin. Signs are counted likewise. A percentage is null where the mean size is within the margin. Agreement between methods doesn't show that they're right.", "quantities": [{"quantity": "the relaxation volume with the Fermi level tied to the conduction band's edge, in Å³", "methods_and_checks": ["Plane-wave PAW DFT, from supercells' stresses, with each method on its own lattice. Against measurements, and as a share of their mean size, HSE06 missed the volumes of 12 dopants in Si, Ge, GaAs and diamond by 20% on average, the pressure shifts of 16 levels in Si, Ge, GaAs and InP by 19%, and the traceless dipoles of 6 defects in Si and diamond by 26%, with every clear sign right. Most of those levels' shifts are largely the band's own. No other host was checked, and so no oxide or nitride."], "members": [{"member": "Cl on a site of O", "HSE06": 4.7, "DD-r²SCAN": 2.1, "r²SCAN": 2.5}, {"member": "F on a site of O", "note": "In the search this pair lay above its separated parts at every Fermi level, so it isn't bound, and would last only while they can't move.", "HSE06": 0.6, "DD-r²SCAN": -0.4, "r²SCAN": -0.5}, {"member": "N on a site of O", "HSE06": 2.3, "DD-r²SCAN": 3.0, "r²SCAN": 3.1}], "agreement": {"margin": 0.7, "all methods": {"on_each_member's_sign": {"agree": 2, "disagree": 0, "too_close_to_tell": 1}, "on_each_pair's_order": {"agree": 2, "disagree": 1}}, "DD-r²SCAN against HSE06": {"on_each_member's_sign": {"agree": 2, "disagree": 0, "too_close_to_tell": 1}, "on_each_pair's_order": {"agree": 2, "disagree": 1}, "mean_difference": -0.967, "mean_absolute_difference_as_percent_of_the_mean_size": 56.6, "mean_absolute_difference_in_changes_between_members_as_percent_of_their_mean_size": 80.5}, "r²SCAN against HSE06": {"on_each_member's_sign": {"agree": 2, "disagree": 0, "too_close_to_tell": 1}, "on_each_pair's_order": {"agree": 2, "disagree": 0, "too_close_to_tell": 1}, "mean_difference": -0.833, "mean_absolute_difference_as_percent_of_the_mean_size": 53.9, "mean_absolute_difference_in_changes_between_members_as_percent_of_their_mean_size": 73.2}}}]}